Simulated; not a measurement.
{"material": "A monolayer of TaOCl₂, of NbOI₂'s type, with 180° walls", "method": "Plane-wave PAW DFT in VASP, with static nuclei and no spin or spin–orbit coupling, for a free-standing layer. The layer's type of structure is assumed, and it may never have been made in that form. The FFT grids are set by hand, so that compared runs share them, and VASP warns wherever one is under its accurate size.", "definitions": "The layer has metal–oxygen chains along x, which halogens bridge along y, in a rectangular cell of 8 atoms. Its polar shift is the metals' along x, from midway between their oxygens. The pairing is the difference between the long and short metal–metal distances along y.", "known_errors": ["These walls weren't checked against measurements. Their energy follows the depth of the polar well, which differs widely between the methods."], "notes_on_the_results": {"doubts": ["No result for r²SCAN+rVV10: The layer has no polar well, and so no wall.", "No result for PBEsol: The layer has no polar well, and so no wall.", "No result for LDA: The layer has no polar well, and so no wall."]}, "run_times": ["r²SCAN+rVV10 relaxation in VASP, 3 runs (8 atoms): 230 to 1,584 s each on 16 vCPUs (AMD EPYC).", "PBEsol relaxation in VASP, 2 runs (8 atoms): 129 to 1,046 s each on 16 vCPUs (AMD EPYC).", "LDA relaxation in VASP, 2 runs (8 atoms): 93 to 1,160 s each on 16 vCPUs (AMD EPYC)."]}